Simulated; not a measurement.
{"formula": "NaAgF3", "space_group": "P2_1/c", "property": "magnetic ground state among collinear orders", "method": {"name": "r²SCAN", "program": "dft", "known_error": "On insulators without a U in our tests, it told rightly whether a magnet has a net moment or is an antiferromagnet in 124 of 135, missed measured ordered moments by 0.4 μB on average, and gave an order to 9 of 22 that really have none. Its competing phases and elements may have used any of our builds. Put on one zero, their energies agreed within 0.13 meV per atom in nine of ten, but about one magnetic run in fifty ended in another state."}, "notes": ["The moments are spins alone, and a site's is that within a sphere whose radius is about 0.4 of its atom's shortest bond.", "A label such as Ag1 counts that element's sites, in the structure's order."], "caution": "Some of these results are doubtful; see the notes after them.", "values": {"magnetic_order": "antiferromagnetic", "kind_of_order_is_decided_in_this_method": true, "net_moment_μB_per_formula_unit": 0.0, "site_moments_μB": {"Ag1": [0.47, -0.47], "Ag2": [0.5, -0.5], "F1": [0.1, -0.1], "F3": [0.11, -0.11]}, "list_of_orders": [{"order": "the ground state's order (spins opposed in half of the Ag1–Ag2 pairs at 4.08 Å, half at 4.23 Å and all of the Ag1–Ag1 pairs at 5.67 Å)", "energy_meV_per_magnetic_atom": -4.9}, {"order": "spins opposed in all of the Ag1–Ag2 pairs at 4.08 Å, none at 4.23 Å and none of the Ag1–Ag1 pairs at 5.67 Å", "energy_meV_per_magnetic_atom": -0.6}, {"order": "spins opposed in all of the Ag1–Ag2 pairs at 4.08 Å, half at 4.23 Å and none of the Ag1–Ag1 pairs at 5.67 Å", "energy_meV_per_magnetic_atom": -0.4}, {"order": "spins opposed in all of the Ag1–Ag2 pairs at 4.08 Å, all at 4.23 Å and none of the Ag1–Ag1 pairs at 5.67 Å", "energy_meV_per_magnetic_atom": 0}]}, "structure": {"cell": {"a": 5.671, "b": 5.854, "c": 9.851, "beta": 121.17}, "sites": [["Na", "4e", 0.2052, 0.057, 0.7203], ["Ag", "2a", 0, 0, 0], ["Ag", "2d", 0.5, 0, 0.5], ["F", "4e", 0.1674, 0.6795, 0.3892], ["F", "4e", 0.1442, 0.1859, 0.463], ["F", "4e", 0.4342, 0.1033, 0.2829]], "relaxed_in": "r²SCAN", "starting_structure": "a guess, made by putting other elements into another crystal's structure, and relaxing or resizing it with learned potentials"}, "ground_state": {"method": "r²SCAN", "program": "dft", "energy_above_hull_meV_per_atom": 3}, "notes_on_the_results": {"notes": ["By their coarse meshes of k-points, the list's energies can be several meV off.", "Spins are opposed in half of the Ag1–Ag2 pairs at 4.08 Å and in half at 4.22 Å. The pairs that F bridges at over 140° are Ag–F–Ag at 4.08 Å (145°), all opposed.", "This is the lowest state found from 20 collinear starts. The list's distances and energies, per Ag, are from rougher runs with fewer k-points, on the structure relaxed from parallel spins. With the two compared states relaxed and with the full k-points, this state lies 5.1 meV per Ag below the state that parallel spins led to. Some spins of a parallel start turned over by themselves, so there is no relaxed parallel state to compare with. The list leaves out further states, from +30 up.", "Without a U, the gap in r²SCAN of a compound with moments on an open d shell can be several times too narrow."]}}